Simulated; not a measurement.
{"formula": "PbGa2O5", "space_group": "Cmcm", "property": "band gap", "method": {"name": "HSE06, without phonons or spin–orbit coupling, but for the values that name the coupling", "program": "dft", "known_error": "In our tests on 31 oxides and halides of Zn, Cd, Ga, In, Ge, Sn or Sb, HSE06's gap was nearly always narrower than the measured one, by 0.55 eV on average."}, "notes": ["The change that spin–orbit coupling makes to the gap is from HSE06 made self-consistent with it.", "Coordinates of k are in the reciprocal axes of the conventional cell."], "structure": {"cell": {"a": 3.731, "b": 10.112, "c": 10.578}, "sites": [["Pb", "4c", 0, 0.1845, 0.25], ["Ga", "8f", 0, 0.136, 0.5536], ["O", "4c", 0, 0.7851, 0.25], ["O", "8f", 0, 0.0432, 0.107], ["O", "8f", 0, 0.3069, 0.0653]], "relaxed_in": "r²SCAN", "starting_structure": "a guess, made by putting other elements into a known structure and scaling its cell"}, "values": {"band_gap_eV": 2.19, "gap_type": "indirect", "valence_top_at": "zone-boundary point k = (0, 1, 0)", "conduction_bottom_at": "Γ", "least_direct_gap_eV": 2.44, "least_direct_gap_at": "Γ", "band_gap_with_spin_orbit_eV": 2.2, "least_direct_gap_with_spin_orbit_eV": 2.45}, "ground_state": {"method": "r²SCAN", "program": "dft", "energy_above_hull_meV_per_atom": 92, "band_gap_eV": 1.35, "band_gap_with_spin_orbit_eV": 1.36, "magnetic_order": "none"}, "run_times": {"this_property": ["HSE06 single point with band energies (16 atoms, 96 k-points, bands at 3 k-points): 17 s on 16 vCPUs (AMD EPYC).", "HSE06 single point (16 atoms, 24 k-points): 12 s on 16 vCPUs (Intel Xeon).", "HSE06+SOC single point (16 atoms, 24 k-points): 56 s on 16 vCPUs (Intel Xeon).", "Together these used 23 vCPU-minutes."]}}